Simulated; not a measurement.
{"series": "On bare bixbyite Sc₂O₃(111), a reagent converts the oxide: one Sc atom leaves with CH₃ ligands, and the rest of the reagent stays", "what_changes": "the reagent", "about": "These values are gathered from the members' own records, and the series may have further members that aren't given here. A pair of members is compared in the methods that have both. The methods disagree on it if two put it in opposite orders, each by more than any stated margin, and it's otherwise too close to tell if one is within that margin. Signs are counted likewise. A percentage is null where the mean size is within the margin. Agreement between methods doesn't show that they're right.", "quantities": [{"quantity": "the energy of the conversion, in eV", "methods_and_checks": ["A model of a step in thermal atomic layer etching. Materials and reagents are varied systematically, so this pair needn't be a known or workable etch. Each value is the energy of its equation's right side less the left, so a large positive one is a very unfavourable step. What isn't in square brackets is a gas. Each gas is the one written molecule, though some would condense or form dimers, as those of Al and Ga do strongly. A conversion counts from the free reagent and the bare surface, so it includes the binding of all that stays. The merely adsorbed reagent may lie far lower, so a negative value doesn't show that the oxide is etched. Plane-wave PAW DFT, with no zero-point terms. Learned potentials proposed the structures, r²SCAN+rVV10 converged them, and any other method is a single point on those. RPBE has no dispersion term, so can put a state that dispersion binds, as it does a large adsorbed molecule, far too high. This sort of step hasn't been checked against measurements on surfaces. With two or more ligands on the atom, one search alone can miss a far lower form. "], "members": [{"member": "Al(CH₃)₃", "note": "[surface] + Al(CH₃)₃ → [converted surface] + Sc(CH₃)₃.", "r²SCAN+rVV10": 3.04, "HSE06-D3(BJ)": 3.17, "rev-vdW-DF2": 3.02, "RPBE": 2.81, "ωB97M-V": 3.0}, {"member": "Ga(CH₃)₃", "note": "[surface] + Ga(CH₃)₃ → [converted surface] + Sc(CH₃)₃.", "r²SCAN+rVV10": 5.27, "HSE06-D3(BJ)": 5.39, "rev-vdW-DF2": 5.26, "RPBE": 5.03, "ωB97M-V": 5.29}], "agreement": {"margin": 0.03, "all methods but RPBE": {"on_each_member's_sign": {"agree": 2, "disagree": 0}, "on_each_pair's_order": {"agree": 1, "disagree": 0}}, "all methods": {"on_each_member's_sign": {"agree": 2, "disagree": 0}, "on_each_pair's_order": {"agree": 1, "disagree": 0}}, "HSE06-D3(BJ) against r²SCAN+rVV10": {"on_each_member's_sign": {"agree": 2, "disagree": 0}, "on_each_pair's_order": {"agree": 1, "disagree": 0}, "mean_difference": 0.125, "mean_absolute_difference_as_percent_of_the_mean_size": 3.0, "mean_absolute_difference_in_changes_between_members_as_percent_of_their_mean_size": 0.4}, "rev-vdW-DF2 against r²SCAN+rVV10": {"on_each_member's_sign": {"agree": 2, "disagree": 0}, "on_each_pair's_order": {"agree": 1, "disagree": 0}, "mean_difference": -0.015, "mean_absolute_difference_as_percent_of_the_mean_size": 0.4, "mean_absolute_difference_in_changes_between_members_as_percent_of_their_mean_size": 0.4}, "ωB97M-V against r²SCAN+rVV10": {"on_each_member's_sign": {"agree": 2, "disagree": 0}, "on_each_pair's_order": {"agree": 1, "disagree": 0}, "mean_difference": -0.01, "mean_absolute_difference_as_percent_of_the_mean_size": 0.7, "mean_absolute_difference_in_changes_between_members_as_percent_of_their_mean_size": 2.7}, "RPBE against r²SCAN+rVV10": {"on_each_member's_sign": {"agree": 2, "disagree": 0}, "on_each_pair's_order": {"agree": 1, "disagree": 0}, "mean_difference": -0.235, "mean_absolute_difference_as_percent_of_the_mean_size": 5.7, "mean_absolute_difference_in_changes_between_members_as_percent_of_their_mean_size": 0.4}}}]}